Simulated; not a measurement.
{"formula": "Ac3AgSiS7", "space_group": "P6_3", "property": "Bader charges", "method": {"name": "r²SCAN, with Bader's analysis of the density", "program": "our DFT code", "known_error": "In our tests on over 100 crystals, our DFT code's and VASP's mean charges of an element differed by 0.01 e in the median, and by about 0.3 e at most, in perchlorates, where our DFT code's match a calculation with all the electrons."}, "notes": ["Sites are numbered by element in the order of the structure's list, and are given only where an element's atoms differ by 0.05 e or more.", "A Bader charge is not an oxidation state: in a salt it's usually smaller, and in an alloy it also counts how the atoms share the space.", "Our own script averages the atoms' charges, and gives any maximum of the density on a bond between two like atoms of a non-metal or metalloid to those atoms.", "The values leave out spin–orbit coupling.", "The remaining notes are on the crystal's structure and ground state.", "r²SCAN puts Cu's and Ag's filled d levels too high, so such a compound's gap is typically 0.6 to 1.1 eV too narrow, and can close."], "structure": {"cell": {"a": 10.81, "c": 5.927}, "sites": [["Ag", "2a", 0, 0, 0], ["Ac", "6c", 0.1177, 0.3594, 0.0245], ["Si", "2b", "1/3", "2/3", 0.6104], ["S", "2b", "1/3", "2/3", 0.2546], ["S", "6c", 0.082, 0.2586, 0.5167], ["S", "6c", 0.1252, 0.5974, 0.7463]], "relaxed_in": "r²SCAN", "starting_structure": "a guess, made by putting other elements into another crystal's structure, and relaxing or resizing it with learned potentials"}, "values": {"mean_charges_e": {"Ag": 0.25, "Ac": 2.11, "Si": 2.71, "S": -1.33}, "charges_of_unlike_sites_e": {"S1": -1.42, "S2": -1.22, "S3": -1.4}, "mean_basin_volumes_Å3": {"Ag": 18.5, "Ac": 24.3, "Si": 5.5, "S": 29.0}}, "ground_state": {"method": "r²SCAN", "program": "our DFT code", "energy_above_hull_meV_per_atom": 0, "magnetic_order": "none"}, "run_times": {"this_property": ["Our DFT code, r²SCAN single point with Bader charges (24 atoms, 112 k-points): 52 s on 16 vCPUs (Intel Xeon)."]}}